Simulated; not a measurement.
{"formula": "Ta9Te8", "space_group": "P1", "property": "orbital make-up of the electronic states", "method": {"name": "r²SCAN, with Löwdin's projections of the states", "program": "our DFT code", "known_error": "In our tests on 61 crystals, our DFT code and VASP agreed within 0.05 eV on a centre and 1 point on a share nine times in ten, but another choice of orbitals often changes a share by 10 to 60% of itself, and typically moves a centre by 0.1 eV, or by 0.3 for an early metal's d and 0.7 for a metal's p."}, "notes": ["Our DFT code projects the states on free atoms' orbitals, made orthogonal by Löwdin's method, and our own script averages over energy, so counts and shares are approximate.", "A shell's centre is the mean energy of the middle 80% of its filled states, over all its element's atoms, and its marks are the means around their 10% and 90% points. Its count includes its share of the bonds, so a formally empty shell has one too.", "Energies are from the Fermi level, and states are counted down to −17 eV. A shell may have gaps between its marks, so its centre is a mean and needn't be a level. Weight in a distant band can pull a mark far out, and the centre too.", "Densities of states are of both spins, and are converged to about 5%, except beside narrow peaks and in dips. Those at the Fermi level are averaged over about 0.1 eV, so beside a steep edge they take in its tail.", "The rest of the states lies in shells that aren't named, such as most elements' outer s, or in no orbital, as between the atoms. Most metals' empty p shells aren't projected on, so their neighbours' counts and shares take in part of that weight.", "These states are calculated without spin–orbit coupling, which would split Ta 5d and Te 5p."], "values": {"filled_shells": {"Ta 5d": {"electrons_per_atom": 4.1, "centre_eV": -2.5, "lower_mark_eV": -6.2, "upper_mark_eV": -0.6}, "Te 5s": {"electrons_per_atom": 1.7, "centre_eV": -12.4, "lower_mark_eV": -13.2, "upper_mark_eV": -8.4}, "Te 5p": {"electrons_per_atom": 4.2, "centre_eV": -4.11, "lower_mark_eV": -6.2, "upper_mark_eV": -1.7}}, "states_at_the_fermi_level_per_eV_per_atom": 0.39, "mean_states_per_eV_per_atom_in_ranges_from_the_fermi_level": {"−1.5 to 0 eV": 0.65, "−0.3 to 0 eV": 0.34, "0 to 0.3 eV": 0.49, "0 to 1.5 eV": 0.49}, "shares_at_the_fermi_level_percent": {"Ta 5d": 76, "Te 5p": 17, "Te 5s": 1, "the rest": 6}, "states_at_the_fermi_level_per_eV_per_atom_of_its_element": {"Ta 5d": 0.56, "Te 5s": 0.008, "Te 5p": 0.14}}, "structure": {"cell": {"a": 7.668, "b": 7.539, "c": 7.64, "alpha": 105.39, "beta": 105.35, "gamma": 92.44}, "sites": [["Ta", "1a", 0, 0, 0], ["Ta", "1a", 0.0031, 0.04, 0.4405], ["Ta", "1a", 0.1734, 0.4042, 0.6153], ["Ta", "1a", 0.6614, 0.2372, 0.9195], ["Ta", "1a", 0.7065, 0.2511, 0.4831], ["Ta", "1a", 0.8663, 0.6437, 0.0689], ["Ta", "1a", 0.8774, 0.6124, 0.637], ["Ta", "1a", 0.934, 0.33, 0.2536], ["Ta", "1a", 0.959, 0.3189, 0.83], ["Te", "1a", 0.1342, 0.6906, 0.4263], ["Te", "1a", 0.186, 0.6782, 0.9629], ["Te", "1a", 0.2627, 0.1166, 0.8116], ["Te", "1a", 0.288, 0.1605, 0.3201], ["Te", "1a", 0.5646, 0.5199, 0.7417], ["Te", "1a", 0.6101, 0.5094, 0.2481], ["Te", "1a", 0.6844, 0.9648, 0.1238], ["Te", "1a", 0.7285, 0.9491, 0.6381]], "relaxed_in": "r²SCAN", "starting_structure": "a guess, made by putting other elements into another crystal's structure, and relaxing or resizing it with learned potentials"}, "ground_state": {"method": "r²SCAN", "program": "our DFT code", "energy_above_hull_meV_per_atom": 71, "magnetic_order": "none"}, "notes_on_the_results": {"notes": ["Within 1.5 eV of the Fermi level the density of states, per eV and atom and averaged over about 0.1 eV, is highest (0.94) at −1.25 eV. Within 1.5 eV of the Fermi level it is lowest (0.25) at +0.40 eV."]}, "run_times": {"this_property": ["Our DFT code, r²SCAN single point with density of states (17 atoms, 5×5×5 k-mesh, 810-point k-mesh for the density of states): 5.8 min on 16 vCPUs (AMD EPYC)."]}}